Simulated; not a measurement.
{"subject": "Diffusion of B in place of Si, with one Si vacancy, along the (211) twin boundary of WSi2 (C11b)", "series": ["Vacancies, alone or with a guest, diffusing along the (211) twin boundary of WSi2 (C11b), in which the moving element changes", "Diffusion of B in place of Si, with one Si vacancy, along grain boundaries of WSi2 (C11b), in which the boundary changes"], "method": "Plane-wave PAW r²SCAN, at a cutoff of 330 eV, with no spin–orbit coupling, zero-point energy, tunnelling or entropy. The periodic cell has 162 sites and one defect, 8.4 Å from its images. Its size is fixed, as are the atoms at its second boundary, 12.9 Å away. The perfect crystal's cell has 81 sites, and meshes that are about as dense. The perfect crystal's lowest form was also relaxed in r²SCAN in a cell of 432 sites. That changes its lowest energy by -0.61 eV in r²SCAN, -0.53 eV in PBEsol and -0.51 eV in RPBE, and the segregation energies count from there. The perfect crystal's barriers are still the smaller cell's. A learned potential proposed the defect's forms and the hops between them, some of several atoms at once, within about 4.5 Å of the boundary. An optimiser of ours then relaxed on r²SCAN's forces the forms that might be lowest, and the forms and saddles of the lowest routes, aiming at 0.03 eV/Å, on 4 k-points and with a Gaussian smearing of 0.25 eV. Those runs had no spin. It passed by those of the host's hops that the potential, corrected by the case's DFT results, put about 0.3 eV or more under their route's top. Hops in which atoms pass from site to site in a ring round the cell, or that take an antisite about half its width from the rest of the defect, were left out. Each relaxed hop was traced from end to end, in steps that move no atom by more than about 1 Å, so a short one may have no points but its ends and its top. No frequencies were calculated. Each energy is a single point on 27 k-points, with a search for lower electronic states, extrapolated from a smearing of 0.15 eV. There the program solves a few k-points and interpolates to the rest, and the search's trials take a coarser mesh. The other methods are such single points on r²SCAN's deciding structures, on 27 k-points, scaled to their own volume of WSi2: PBEsol (330 eV, lengths × 0.9988) and RPBE (330 eV, lengths × 1.011). Lengths, charges and moments are r²SCAN's. A route is a chain of hops that carries B on without end, at least partly along the named direction, and its migration barrier is its highest point over that defect's lowest form. A guest and its vacancy or extra atom travel together, within about half the cell's width, so routes on which they part are left out. Of the host's atoms only Si was sent from site to site, so forms and routes with antisites weren't sought, though any that turned up count. They could raise or lower the barrier. Each migration barrier counts from the lowest state in its own cell, so where the boundary binds the mover it can have a higher one than the crystal and still carry more.", "known_errors": "In random cases without a gap, a second search, twice as hard and on another potential, changed the easiest direction's value by 0.03 eV on average (2% of the mean value), and by over 0.1 eV in 4 of 32, and the other direction's by 0.02 eV on average (1% of the mean value), and by over 0.1 eV in 3 of 32. In tests, mostly of metals' grain boundaries, a new search in a cell of about twice the area changed the easiest direction's value by 0.15 eV on average (8% of the mean value), and by over 0.1 eV in 7 of 12, and the other direction's by 0.13 eV on average (6% of the mean value), and by over 0.1 eV in 3 of 11. One ordered boundary or interface at 0 K isn't a real one, which is more disordered and has many routes. In MoSi2 and WSi2 a defect's energy can converge slowly with the cell's size. So a weak binding's sign may differ at a lower coverage. ", "lab_check": "Too few measurements could be compared to pass or fail our migration barriers in conducting compounds. The mean error of r²SCAN was 1.56 eV for 3 loosely measured activation energies of guests in films of TiN (205% of their size, with all of ours too high). Such measurements disagree widely, and a film may have open gaps between its grains.", "clean_boundary": {"method": "r²SCAN", "crystal": "C11b", "disorientation_deg": 42.16, "energy_J_m2": 1.596, "excess_volume_A": 0.22, "work_of_separation_J_m2": 3.33, "roomiest_hole_radius_A": 2.23, "roomiest_hole_radius_in_the_bulk_A": 1.74, "repeat_in_coincidence_cells": 1, "found_by": "A search of 1,173 trials on interatomic potentials, ranked by the learned PET-MAD, varied the grains' slide, the boundary's number of atoms and its repeat, at the crystal's composition. r²SCAN relaxed the lowest candidates, and this is the lowest of those that ended soundly, or the simplest that ties with it."}, "in_the_perfect_crystal": [{"defect": "B in place of Si, with one Si vacancy", "searched": {"PET-MAD": {"starts": 42, "forms": 13, "paths": 46}, "r²SCAN": {"forms": 11, "paths": 2, "further_tops_looked_at": 6}}, "forms": [{"form": "A", "B": {"neighbours_A": {"W": [2.38, 2.51, 2.51, 2.57, 2.77], "Si": [2.41, 2.59, 2.62, 2.62, 2.67]}, "next_atom_beyond_those_A": 3.17, "Voronoi_volume_A3": 12.7, "from_the_nearest_Si_site_A": 0.16, "Bader_charge_e": -0.57}, "emptiest_Si_site_before_it_was_emptied": {"neighbours_A": {"Si": [2.58, 2.63, 2.63, 2.63, 2.63, 3.21, 3.21, 3.21, 3.21], "W": [2.61, 2.61, 2.61, 2.61, 2.61]}, "next_atom_beyond_those_A": 4.12, "Voronoi_volume_A3": 13.4}, "nearest_atom_to_that_site_now_A": 2.45, "B_to_that_A": 5.1, "over_the_lowest_form_eV": {"r²SCAN": 0.0}}, {"form": "B", "B": {"neighbours_A": {"W": [2.27, 2.27, 2.28, 2.28]}, "next_atom_beyond_those_A": 3.34, "Voronoi_volume_A3": 15.8, "from_the_nearest_Si_site_A": 1.29, "Bader_charge_e": -0.66}, "emptiest_Si_site_before_it_was_emptied": {"neighbours_A": {"Si": [2.58, 2.63, 2.63, 2.63, 2.63, 3.21, 3.21, 3.21, 3.21], "W": [2.61, 2.61, 2.61, 2.61, 2.61]}, "next_atom_beyond_those_A": 4.12, "Voronoi_volume_A3": 13.4}, "nearest_atom_to_that_site_now_A": 1.29, "B_to_that_A": 1.29, "over_the_lowest_form_eV": {"r²SCAN": 0.0}}, {"form": "C", "B": {"neighbours_A": {"Si": [2.4, 2.62, 2.63, 2.63, 2.63], "W": [2.5, 2.5, 2.51, 2.51, 2.76]}, "next_atom_beyond_those_A": 3.2, "Voronoi_volume_A3": 12.7, "from_the_nearest_Si_site_A": 0.15, "Bader_charge_e": -0.56}, "emptiest_Si_site_before_it_was_emptied": {"neighbours_A": {"Si": [2.58, 2.63, 2.63, 2.63, 2.63, 3.21, 3.21, 3.21, 3.21], "W": [2.61, 2.61, 2.61, 2.61, 2.61]}, "next_atom_beyond_those_A": 4.12, "Voronoi_volume_A3": 13.4}, "nearest_atom_to_that_site_now_A": 2.44, "B_to_that_A": 6.31, "over_the_lowest_form_eV": {"r²SCAN": 0.04}}, {"form": "D", "B": {"neighbours_A": {"Si": [2.41, 2.47, 2.47, 2.71, 2.71], "W": [2.44, 2.44, 2.63, 2.63, 2.75]}, "next_atom_beyond_those_A": 3.2, "Voronoi_volume_A3": 12.8, "from_the_nearest_Si_site_A": 0.2, "Bader_charge_e": -0.6}, "emptiest_Si_site_before_it_was_emptied": {"neighbours_A": {"Si": [2.58, 2.63, 2.63, 2.63, 2.63, 3.21, 3.21, 3.21, 3.21], "W": [2.61, 2.61, 2.61, 2.61, 2.61]}, "next_atom_beyond_those_A": 4.12, "Voronoi_volume_A3": 13.4}, "nearest_atom_to_that_site_now_A": 2.44, "B_to_that_A": 3.06, "over_the_lowest_form_eV": {"r²SCAN": 0.13}}, {"form": "E", "B": {"neighbours_A": {"Si": [2.09, 2.09], "W": [2.36, 2.36]}, "next_atom_beyond_those_A": 2.76, "Voronoi_volume_A3": 15.1, "from_the_nearest_Si_site_A": 1.49, "Bader_charge_e": -0.95}, "emptiest_Si_site_before_it_was_emptied": {"neighbours_A": {"Si": [2.58, 2.63, 2.63, 2.63, 2.63, 3.21, 3.21, 3.21, 3.21], "W": [2.61, 2.61, 2.61, 2.61, 2.61]}, "next_atom_beyond_those_A": 4.12, "Voronoi_volume_A3": 13.4}, "nearest_atom_to_that_site_now_A": 1.49, "B_to_that_A": 1.49, "over_the_lowest_form_eV": {"r²SCAN": 0.16}}, {"form": "F", "B": {"neighbours_A": {"Si": [2.43, 2.54, 2.54, 2.55], "W": [2.46, 2.52, 2.52, 2.62, 2.75]}, "next_atom_beyond_those_A": 3.16, "Voronoi_volume_A3": 13.7, "from_the_nearest_Si_site_A": 0.14, "Bader_charge_e": -0.57}, "emptiest_Si_site_before_it_was_emptied": {"neighbours_A": {"Si": [2.58, 2.63, 2.63, 2.63, 2.63, 3.21, 3.21, 3.21, 3.21], "W": [2.61, 2.61, 2.61, 2.61, 2.61]}, "next_atom_beyond_those_A": 4.12, "Voronoi_volume_A3": 13.4}, "nearest_atom_to_that_site_now_A": 2.44, "B_to_that_A": 2.76, "over_the_lowest_form_eV": {"r²SCAN": 0.32}}], "main_hops": [{"hop": 1, "between_forms": ["F", "E"], "atoms_that_move_A": [["B", 1.6]], "B_at_the_top": {"neighbours_A": {"W": [2.25, 2.38, 2.8], "Si": [2.38, 2.51, 2.62, 2.77]}, "next_atom_beyond_those_A": 2.91, "Voronoi_volume_A3": 15.1, "Bader_charge_e": -0.42}, "top": "A saddle that converged only to 0.21 eV/Å.", "top_over_its_two_ends_eV": {"r²SCAN": [0.08, 0.24]}, "top_over_the_lowest_form_eV": {"r²SCAN": 0.4}}, {"hop": 2, "between_forms": ["D", "F"], "atoms_that_move_A": [["Si", 2.33]], "Si_at_the_top": {"neighbours_A": {"W": [2.36, 2.44, 2.69], "Si": [2.38, 2.75, 2.88], "B": [2.58]}, "next_atom_beyond_those_A": 3.0, "Voronoi_volume_A3": 16.1, "Bader_charge_e": 0.11}, "top_over_its_two_ends_eV": {"r²SCAN": [0.57, 0.38]}, "top_over_the_lowest_form_eV": {"r²SCAN": 0.7}}], "lowest_route_in_any_direction": {"hops_in_a_repeat": 12, "repeat_A": 4.54, "highest_hop": 2, "migration_barrier_eV": {"r²SCAN": 0.7, "PBEsol": 0.69, "RPBE": 0.64}}}], "at_the_boundary": [{"defect": "B in place of Si, with one Si vacancy", "searched": {"PET-MAD": {"starts": 169, "forms": 196, "paths": 729}, "r²SCAN": {"forms": 14, "paths": 6, "further_tops_looked_at": 20}}, "forms": [{"form": "A", "B": {"height_A": 0.0, "neighbours_A": {"Si": [2.22, 2.22, 2.49, 2.76, 2.77], "W": [2.32, 2.32, 2.41, 2.53]}, "next_atom_beyond_those_A": 3.28, "Voronoi_volume_A3": 11.7, "from_the_nearest_Si_site_A": 0.15, "Bader_charge_e": -0.73}, "emptiest_Si_site_before_it_was_emptied": {"height_A": 0.0, "neighbours_A": {"Si": [2.4, 2.4, 2.57, 2.78, 2.78], "W": [2.47, 2.48, 2.48, 2.5]}, "next_atom_beyond_those_A": 3.38, "Voronoi_volume_A3": 13.2}, "nearest_atom_to_that_site_now_A": 2.23, "B_to_that_A": 4.53, "over_the_lowest_form_eV": {"r²SCAN": 0.0}}, {"form": "B", "B": {"height_A": 0.0, "neighbours_A": {"Si": [2.22, 2.22, 2.57, 2.74, 2.79], "W": [2.32, 2.33, 2.38, 2.55]}, "next_atom_beyond_those_A": 3.23, "Voronoi_volume_A3": 11.8, "from_the_nearest_Si_site_A": 0.17, "Bader_charge_e": -0.75}, "emptiest_Si_site_before_it_was_emptied": {"height_A": 1.21, "neighbours_A": {"Si": [2.43, 2.51, 2.62, 2.67, 2.73], "W": [2.48, 2.6, 2.61, 2.67]}, "next_atom_beyond_those_A": 3.06, "Voronoi_volume_A3": 13.9}, "nearest_atom_to_that_site_now_A": 2.27, "B_to_that_A": 4.36, "over_the_lowest_form_eV": {"r²SCAN": 0.14}}, {"form": "C", "B": {"height_A": 0.03, "neighbours_A": {"Si": [2.22, 2.26, 2.54, 2.69, 2.8], "W": [2.32, 2.35, 2.43, 2.46]}, "next_atom_beyond_those_A": 3.32, "Voronoi_volume_A3": 11.8, "from_the_nearest_Si_site_A": 0.1, "Bader_charge_e": -0.7}, "emptiest_Si_site_before_it_was_emptied": {"height_A": 1.21, "neighbours_A": {"Si": [2.43, 2.51, 2.62, 2.67, 2.73], "W": [2.48, 2.6, 2.61, 2.67]}, "next_atom_beyond_those_A": 3.06, "Voronoi_volume_A3": 13.9}, "nearest_atom_to_that_site_now_A": 2.25, "B_to_that_A": 4.38, "over_the_lowest_form_eV": {"r²SCAN": 0.22}}, {"form": "D", "B": {"height_A": 0.98, "neighbours_A": {"Si": [2.13, 2.17], "W": [2.21, 2.22, 2.22]}, "next_atom_beyond_those_A": 2.95, "Voronoi_volume_A3": 12.5, "from_the_nearest_Si_site_A": 0.94, "Bader_charge_e": -1.0}, "emptiest_Si_site_before_it_was_emptied": {"height_A": 0.0, "neighbours_A": {"Si": [2.4, 2.4, 2.57, 2.78, 2.78], "W": [2.47, 2.48, 2.48, 2.5]}, "next_atom_beyond_those_A": 3.38, "Voronoi_volume_A3": 13.2}, "nearest_atom_to_that_site_now_A": 2.17, "B_to_that_A": 3.49, "over_the_lowest_form_eV": {"r²SCAN": 0.66}}, {"form": "E", "B": {"height_A": 1.37, "neighbours_A": {"Si": [2.09, 2.33, 2.56, 2.62], "W": [2.23, 2.44, 2.66]}, "next_atom_beyond_those_A": 2.74, "Voronoi_volume_A3": 12.4, "from_the_nearest_Si_site_A": 0.24, "Bader_charge_e": -0.79}, "emptiest_Si_site_before_it_was_emptied": {"height_A": 1.21, "neighbours_A": {"Si": [2.43, 2.51, 2.62, 2.67, 2.73], "W": [2.48, 2.6, 2.61, 2.67]}, "next_atom_beyond_those_A": 3.06, "Voronoi_volume_A3": 13.9}, "nearest_atom_to_that_site_now_A": 1.54, "B_to_that_A": 2.59, "host_atoms_well_off_their_sites": 1, "over_the_lowest_form_eV": {"r²SCAN": 0.85}}, {"form": "F", "B": {"height_A": 1.33, "neighbours_A": {"Si": [2.29, 2.39, 2.57, 2.61, 2.71], "W": [2.29, 2.58, 2.61, 2.64]}, "next_atom_beyond_those_A": 2.96, "Voronoi_volume_A3": 12.5, "from_the_nearest_Si_site_A": 0.12, "Bader_charge_e": -0.65}, "emptiest_Si_site_before_it_was_emptied": {"height_A": 1.99, "neighbours_A": {"Si": [2.4, 2.58, 2.62, 2.63, 2.64], "W": [2.58, 2.6, 2.61, 2.63, 2.65]}, "next_atom_beyond_those_A": 3.23, "Voronoi_volume_A3": 13.4}, "nearest_atom_to_that_site_now_A": 1.97, "B_to_that_A": 4.18, "over_the_lowest_form_eV": {"r²SCAN": 1.49}}], "main_hops": [{"hop": 1, "between_forms": ["C", "D"], "atoms_that_move_A": [["B", 3.54], ["Si", 2.03]], "B_at_the_top": {"height_A": 0.97, "neighbours_A": {"Si": [1.94, 2.06], "W": [2.12, 2.24, 2.25]}, "next_atom_beyond_those_A": 2.78, "Voronoi_volume_A3": 10.9, "Bader_charge_e": -1.36}, "top_over_its_two_ends_eV": {"r²SCAN": [1.35, 0.9]}, "top_over_the_lowest_form_eV": {"r²SCAN": 1.56}}, {"hop": 2, "between_forms": ["E", "F"], "atoms_that_move_A": [["Si", 2.49], ["Si", 1.19]], "Si_at_the_top": {"height_A": 1.54, "neighbours_A": {"W": [2.39, 2.47, 2.61], "Si": [2.4, 2.54, 2.58, 2.73, 2.93], "B": [2.97]}, "next_atom_beyond_those_A": 3.38, "Voronoi_volume_A3": 15.2, "Bader_charge_e": 0.08}, "top_over_its_two_ends_eV": {"r²SCAN": [0.9, 0.26]}, "top_over_the_lowest_form_eV": {"r²SCAN": 1.75}}], "lowest_route_along_[1-20]": {"hops_in_a_repeat": 12, "repeat_A": {"[1-20]": 5.03, "[21-5]": 3.97}, "highest_hop": 2, "migration_barrier_eV": {"r²SCAN": 1.75, "PBEsol": 1.89, "RPBE": 1.66}}, "lowest_route_along_[21-5]": {"hops_in_a_repeat": 12, "repeat_A": {"[1-20]": 5.03, "[21-5]": 3.97}, "highest_hop": 2, "migration_barrier_eV": {"r²SCAN": 1.75, "PBEsol": 1.89, "RPBE": 1.66}}}], "result": {"in the perfect crystal": {"migration_barrier_eV": {"r²SCAN": 0.7, "PBEsol": 0.69, "RPBE": 0.64}}, "along [1-20]": {"migration_barrier_eV": {"r²SCAN": 1.75, "PBEsol": 1.89, "RPBE": 1.66}}, "along [21-5]": {"migration_barrier_eV": {"r²SCAN": 1.75, "PBEsol": 1.89, "RPBE": 1.66}}, "segregation_energy_eV_negative_if_bound": {"r²SCAN": -1.76, "PBEsol": -1.82, "RPBE": -1.59}, "easiest_direction_less_the_perfect_crystal_eV": {"r²SCAN": 1.05, "PBEsol": 1.2, "RPBE": 1.02}, "agreement": "The methods agree on the sign. In r²SCAN, PBEsol and RPBE the migration barrier is higher along the boundary. They span 0.18 eV, or 15% of the largest.", "log10_rates": {"about": "The common logarithm of (kT/h) exp(−E/kT), per second, with that migration barrier as E. The prefactor is assumed, and entropies and correlation are left out, so it may be off by a few powers of ten. It's for a defect that is already there.", "at_100_C": {"easiest direction": {"r²SCAN": -10.7, "PBEsol": -12.6, "RPBE": -9.5, "spread": 3.1}, "perfect crystal": {"r²SCAN": 3.4, "PBEsol": 3.6, "RPBE": 4.2, "spread": 0.8}}, "at_400_C": {"easiest direction": {"r²SCAN": 0.0, "PBEsol": -1.0, "RPBE": 0.7, "spread": 1.7}, "perfect crystal": {"r²SCAN": 7.9, "PBEsol": 8.0, "RPBE": 8.4, "spread": 0.5}}}}, "structures": {"of": "B in place of Si, with one Si vacancy, at the boundary, relaxed in r²SCAN", "cell_A": [[9.3358, 3.9674, 0.0], [-2.8725, 7.9348, 0.0], [0.0, 0.0, 25.8618]], "boundary_at_z_A": 12.93, "symbols": "W W W W W W W W W Si Si Si Si Si Si Si Si Si Si Si Si Si Si Si Si Si Si W W W W W W W W W W W W W W W W W W W W W W W W W W W W W W W W W W W W W W W W W W W W W Si Si Si Si Si Si Si Si Si Si Si Si Si Si Si Si Si Si Si Si Si Si Si Si Si Si Si Si Si Si Si Si Si Si Si Si Si Si Si Si Si Si Si Si Si Si Si Si Si Si Si Si Si Si Si Si Si Si Si Si Si Si Si Si Si Si Si Si Si Si Si Si Si Si Si Si Si Si Si Si Si Si Si Si Si Si Si Si B", "lowest_form_A": [[5.83, -1.08, 0.0], [2.89, -0.89, 1.57], [2.89, -0.89, 24.29], [7.98, 2.88, 0.0], [5.04, 3.08, 1.57], [5.04, 3.08, 24.29], [10.14, 6.85, 0.0], [7.2, 7.05, 1.57], [7.2, 7.05, 24.29], [1.05, 0.14, 0.0], [3.85, -2.56, 0.0], [2.86, 1.69, 1.21], [5.04, 0.48, 1.99], [5.04, 0.48, 23.87], [2.86, 1.69, 24.65], [3.21, 4.11, 0.0], [6.0, 1.41, 0.0], [5.01, 5.66, 1.21], [7.2, 4.45, 1.99], [7.2, 4.45, 23.87], [5.01, 5.66, 24.65], [5.36, 8.08, 0.0], [8.16, 5.38, 0.0], [7.16, 9.62, 1.21], [9.35, 8.41, 1.99], [9.35, 8.41, 23.87], [7.16, 9.62, 24.65], [2.14, 3.31, 2.97], [4.31, -0.4, 4.36], [1.44, -0.13, 5.8], [5.75, 0.13, 7.19], [2.88, 0.38, 8.65], [5.05, -3.31, 10.02], [4.29, 0.92, 11.44], [1.43, 1.2, 12.93], [4.3, 0.92, 14.42], [5.05, -3.31, 15.85], [2.88, 0.38, 17.21], [5.75, 0.13, 18.67], [1.45, -0.13, 20.07], [4.31, -0.4, 21.5], [2.14, 3.31, 22.89], [4.3, 7.28, 2.97], [6.47, 3.57, 4.36], [3.6, 3.83, 5.79], [7.91, 4.1, 7.19], [5.03, 4.36, 8.62], [7.2, 0.65, 9.99], [6.47, 4.84, 11.38], [3.53, 5.03, 12.93], [6.48, 4.85, 14.48], [7.2, 0.65, 15.87], [5.04, 4.36, 17.24], [7.91, 4.1, 18.67], [3.6, 3.84, 20.07], [6.47, 3.57, 21.5], [4.3, 7.28, 22.89], [6.45, 11.25, 2.97], [8.62, 7.54, 4.36], [5.76, 7.8, 5.8], [10.06, 8.06, 7.2], [7.2, 8.33, 8.63], [9.36, 4.62, 10.0], [8.62, 8.8, 11.52], [5.64, 9.02, 12.93], [8.62, 8.81, 14.34], [9.36, 4.62, 15.86], [7.2, 8.33, 17.23], [10.06, 8.07, 18.66], [5.76, 7.8, 20.07], [8.62, 7.54, 21.5], [6.45, 11.25, 22.89], [5.06, -2.06, 2.47], [2.13, 0.74, 3.44], [4.32, 2.17, 3.88], [4.31, -2.95, 4.87], [1.45, 2.44, 5.3], [3.59, 1.26, 6.28], [3.6, -1.27, 6.74], [5.75, -2.44, 7.7], [2.89, 2.95, 8.14], [2.87, -2.17, 9.14], [5.06, -0.74, 9.56], [2.14, 2.06, 10.54], [2.1, -0.49, 11.12], [4.32, -1.69, 11.75], [6.19, -0.13, 12.94], [4.33, -1.69, 14.11], [2.1, -0.49, 14.74], [2.14, 2.07, 15.32], [5.06, -0.74, 16.3], [2.87, -2.17, 16.72], [2.89, 2.95, 17.72], [5.75, -2.44, 18.16], [3.6, -1.27, 19.12], [3.59, 1.26, 19.59], [1.45, 2.44, 20.56], [4.31, -2.95, 20.99], [4.32, 2.17, 21.98], [2.14, 0.74, 22.42], [5.06, -2.06, 23.4], [7.22, 1.9, 2.46], [4.29, 4.71, 3.44], [6.47, 6.14, 3.88], [6.46, 1.01, 4.87], [3.6, 6.41, 5.3], [5.75, 5.23, 6.27], [5.75, 2.7, 6.73], [7.9, 1.52, 7.7], [5.04, 6.91, 8.13], [5.02, 1.8, 9.13], [7.23, 3.22, 9.54], [4.3, 6.01, 10.52], [4.27, 3.44, 11.09], [6.51, 2.28, 11.72], [8.44, 3.77, 12.94], [5.48, 6.53, 12.93], [6.51, 2.29, 14.14], [4.27, 3.44, 14.78], [4.3, 6.01, 15.34], [7.23, 3.22, 16.32], [5.03, 1.8, 16.74], [5.04, 6.92, 17.73], [7.91, 1.53, 18.16], [5.76, 2.7, 19.13], [5.75, 5.23, 19.59], [3.6, 6.41, 20.57], [6.46, 1.02, 21.0], [6.47, 6.14, 21.98], [4.29, 4.71, 22.42], [7.22, 1.91, 23.4], [9.37, 5.87, 2.46], [6.44, 8.68, 3.44], [8.63, 10.11, 3.88], [8.62, 4.98, 4.87], [5.76, 10.37, 5.3], [7.9, 9.2, 6.27], [7.91, 6.67, 6.74], [10.06, 5.5, 7.71], [7.2, 10.88, 8.15], [7.18, 5.76, 9.11], [9.38, 7.2, 9.58], [6.47, 10.01, 10.66], [6.47, 7.47, 10.97], [8.65, 6.22, 11.73], [10.65, 7.71, 12.92], [8.66, 6.23, 14.13], [6.47, 7.47, 14.89], [6.48, 10.01, 15.2], [9.38, 7.21, 16.29], [7.18, 5.76, 16.76], [7.2, 10.88, 17.71], [10.06, 5.5, 18.16], [7.91, 6.67, 19.13], [7.9, 9.2, 19.59], [5.76, 10.38, 20.57], [8.62, 4.98, 21.0], [8.63, 10.11, 21.98], [6.44, 8.68, 22.42], [9.37, 5.87, 23.4], [3.47, 2.49, 12.93]], "top_of_the_easiest_route_A": [[5.83, -1.08, 0.0], [2.89, -0.89, 1.57], [2.89, -0.89, 24.29], [7.98, 2.88, 0.0], [5.04, 3.08, 1.57], [5.04, 3.08, 24.29], [10.14, 6.85, 0.0], [7.2, 7.05, 1.57], [7.2, 7.05, 24.29], [1.05, 0.14, 0.0], [3.85, -2.56, 0.0], [2.86, 1.69, 1.21], [5.04, 0.48, 1.99], [5.04, 0.48, 23.87], [2.86, 1.69, 24.65], [3.21, 4.11, 0.0], [6.0, 1.41, 0.0], [5.01, 5.66, 1.21], [7.2, 4.45, 1.99], [7.2, 4.45, 23.87], [5.01, 5.66, 24.65], [5.36, 8.08, 0.0], [8.16, 5.38, 0.0], [7.16, 9.62, 1.21], [9.35, 8.41, 1.99], [9.35, 8.41, 23.87], [7.16, 9.62, 24.65], [2.15, 3.32, 2.96], [4.32, -0.39, 4.35], [1.46, -0.12, 5.78], [5.76, 0.14, 7.17], [2.9, 0.41, 8.6], [5.06, -3.27, 10.0], [4.31, 0.9, 11.36], [1.33, 1.14, 12.86], [4.33, 0.9, 14.46], [5.03, -3.34, 15.84], [2.88, 0.39, 17.3], [5.74, 0.11, 18.69], [1.43, -0.14, 20.09], [4.31, -0.4, 21.52], [2.14, 3.31, 22.9], [4.3, 7.28, 2.96], [6.47, 3.57, 4.34], [3.61, 3.84, 5.78], [7.92, 4.11, 7.17], [5.05, 4.37, 8.6], [7.23, 0.66, 9.96], [6.49, 4.86, 11.39], [3.54, 5.03, 12.88], [6.43, 4.83, 14.47], [7.2, 0.64, 15.9], [5.02, 4.35, 17.27], [7.89, 4.08, 18.71], [3.59, 3.83, 20.09], [6.46, 3.56, 21.52], [4.3, 7.28, 22.9], [6.46, 11.25, 2.96], [8.63, 7.54, 4.35], [5.76, 7.81, 5.78], [10.07, 8.07, 7.17], [7.21, 8.34, 8.6], [9.37, 4.63, 9.96], [8.69, 8.87, 11.4], [5.82, 9.09, 12.92], [8.56, 8.69, 14.52], [9.29, 4.61, 15.92], [7.16, 8.3, 17.29], [10.04, 8.06, 18.69], [5.74, 7.79, 20.1], [8.62, 7.53, 21.52], [6.45, 11.24, 22.9], [5.07, -2.06, 2.46], [2.14, 0.75, 3.43], [4.32, 2.18, 3.87], [4.32, -2.94, 4.86], [1.46, 2.45, 5.28], [3.6, 1.28, 6.26], [3.61, -1.26, 6.72], [5.76, -2.42, 7.7], [2.9, 2.96, 8.11], [2.89, -2.15, 9.09], [5.06, -0.76, 9.61], [2.13, 2.06, 10.51], [2.19, -0.5, 11.03], [5.54, -0.61, 12.88], [3.31, 2.55, 12.92], [3.77, -1.51, 14.47], [2.1, 1.9, 15.32], [5.07, -0.74, 16.34], [2.81, -2.18, 16.76], [2.86, 2.94, 17.71], [5.72, -2.46, 18.17], [3.59, -1.28, 19.14], [3.58, 1.26, 19.59], [1.44, 2.43, 20.58], [4.3, -2.96, 21.01], [4.31, 2.17, 21.99], [2.13, 0.74, 22.42], [5.06, -2.06, 23.4], [7.22, 1.91, 2.46], [4.29, 4.71, 3.43], [6.48, 6.15, 3.87], [6.47, 1.02, 4.86], [3.61, 6.41, 5.28], [5.76, 5.24, 6.25], [5.77, 2.7, 6.72], [7.92, 1.54, 7.68], [5.06, 6.92, 8.11], [5.05, 1.79, 9.08], [7.24, 3.23, 9.54], [4.32, 6.04, 10.51], [4.34, 3.49, 10.96], [6.54, 2.24, 11.74], [8.35, 3.79, 12.95], [5.4, 6.6, 12.92], [6.51, 2.21, 14.13], [4.29, 3.48, 14.9], [4.24, 6.01, 15.32], [7.19, 3.2, 16.32], [5.01, 1.79, 16.78], [5.03, 6.89, 17.75], [7.9, 1.52, 18.19], [5.74, 2.69, 19.14], [5.74, 5.22, 19.61], [3.59, 6.4, 20.58], [6.45, 1.01, 21.01], [6.47, 6.14, 21.99], [4.28, 4.7, 22.43], [7.22, 1.9, 23.41], [9.38, 5.88, 2.46], [6.45, 8.68, 3.43], [8.63, 10.11, 3.87], [8.62, 4.99, 4.85], [5.77, 10.38, 5.28], [7.91, 9.21, 6.25], [7.92, 6.68, 6.72], [10.07, 5.51, 7.68], [7.21, 10.9, 8.12], [7.2, 5.77, 9.1], [9.39, 7.22, 9.54], [6.48, 10.02, 10.55], [6.51, 7.49, 11.0], [8.7, 6.28, 11.72], [10.5, 7.87, 13.01], [7.82, 10.6, 13.22], [8.64, 6.19, 14.15], [6.42, 7.43, 14.9], [6.49, 10.01, 15.38], [9.38, 7.14, 16.34], [7.18, 5.74, 16.77], [7.21, 10.88, 17.7], [10.05, 5.48, 18.19], [7.9, 6.65, 19.15], [7.89, 9.2, 19.61], [5.75, 10.36, 20.58], [8.61, 4.98, 21.01], [8.62, 10.1, 21.99], [6.44, 8.67, 22.43], [9.37, 5.87, 23.41], [4.34, -1.82, 11.57]]}, "run_times": ["search for forms and paths on the learned potential PET-MAD (161 atoms): 4,005 s on 16 vCPUs (AMD EPYC).", "r²SCAN relaxations of forms, paths and saddles in the DFT code, 33 runs (80 to 161 atoms): 136 to 1,995 s each on 8 vCPUs (AMD EPYC, AMD EPYC 9755, Intel Xeon).", "search for forms and paths on the learned potential PET-MAD, 15 runs (80 to 161 atoms): 7 to 1,934 s each on 8 vCPUs (AMD EPYC, Intel Xeon).", "r²SCAN single point, with a search for lower electronic states, in the DFT code, 10 runs (161 to 432 atoms): 25 to 51 s each on one H100.", "PBEsol stresses of the perfect crystal, for its lattice, in the DFT code (3 atoms): 22 s on 16 vCPUs (AMD EPYC).", "PBEsol single point, with a search for lower electronic states, in the DFT code, 4 runs (161 to 432 atoms): 20 to 29 s each on one H100.", "RPBE stresses of the perfect crystal, for its lattice, in the DFT code (3 atoms): 25 s on 16 vCPUs (AMD EPYC).", "RPBE single point, with a search for lower electronic states, in the DFT code, 5 runs (161 to 432 atoms): 17 to 31 s each on one H100.", "r²SCAN single point, with a search for lower electronic states, in the DFT code (162 atoms): 24 s on one H200.", "PBEsol single point, with a search for lower electronic states, in the DFT code (162 atoms): 15 s on one H200.", "r²SCAN single point, with a search for lower electronic states, in the DFT code, 10 runs (80 to 81 atoms): 151 to 387 s each on 8 vCPUs (AMD EPYC, Intel Xeon).", "PBEsol single point, with a search for lower electronic states, in the DFT code, 5 runs (80 to 81 atoms): 87 to 500 s each on 8 vCPUs (AMD EPYC, Intel Xeon).", "RPBE single point, with a search for lower electronic states, in the DFT code, 5 runs (80 to 81 atoms): 119 to 192 s each on 8 vCPUs (AMD EPYC, Intel Xeon).", "r²SCAN relaxation (80 atoms): 29 s on 8 vCPUs (AMD EPYC).", "r²SCAN relaxation (431 atoms): 13 s on one H100."]}